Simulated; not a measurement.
{"material": "amorphous Si₇₄Sc₂₆ oxide", "family": "silicate, aluminate and oxynitride glasses", "design": {"Al": 0, "Mg": 0, "Sr": 0, "La": 0, "Y": 0, "Sc": 26, "Ta": 0, "Ti": 0, "nitrogen": 0}, "nominal_atomic_percent": {"Si": 25.78, "Sc": 9.06, "O": 65.16}, "method": "One small cell of this glass, which a learned potential quenched from the melt. r²SCAN in the DFT code relaxed the atoms without spin, in a cell whose volume the potential had set, and HSE06 was run on the result. A gap lies between a cell's highest filled and lowest empty levels at Γ, so tail and defect states count. The formation energy is from the elements' crystals and O₂ and N₂ molecules, with no correction. The quench is many orders of magnitude faster than any real melt's, and the glass has no hydrogen or pores, so a deposited film may be denser or lighter. This composition may crystallise or unmix when it is really melted.", "check_against_measurements": "None of these values has been checked against measurements.", "atoms_in_the_cell": {"O": 54, "Sc": 8, "Si": 21}, "shows_crystalline_order": false, "formation_energy_ev_per_atom": -3.084, "r2scan_gap_ev": 4.43, "hse06_gap_ev": 5.693, "relaxation": {"converged": true, "steps": 8, "energy_change_ev": -0.139, "largest_force_left_ev_per_angstrom": 0.024}, "structure_from_the_learned_potential": {"cubic_cell_side_angstrom": 10.63, "positions_angstrom": {"O": [[2.756, 10.299, 5.959], [1.211, 9.7, 3.866], [5.645, 4.847, 8.364], [2.166, 2.32, 5.165], [7.687, 2.452, 7.336], [10.055, 4.71, 0.37], [3.051, 1.397, 0.132], [8.992, 5.84, 8.859], [0.717, 5.246, 2.556], [4.774, 9.625, 7.745], [4.867, 6.746, 0.238], [8.895, 5.037, 3.955], [0.175, 6.942, 4.386], [0.648, 0.359, 9.849], [7.282, 9.304, 6.933], [3.046, 7.758, 1.814], [0.978, 4.612, 5.12], [3.984, 9.262, 10.427], [0.186, 2.715, 6.916], [6.703, 8.619, 9.343], [10.181, 2.32, 4.581], [7.775, 6.232, 0.559], [5.658, 7.235, 7.251], [2.059, 2.804, 9.168], [6.998, 8.803, 1.403], [9.51, 0.383, 2.88], [3.936, 3.316, 3.468], [4.749, 4.995, 6.016], [2.769, 6.223, 3.952], [7.573, 3.992, 10.146], [6.717, 3.796, 4.897], [5.158, 6.832, 3.268], [4.439, 3.693, 0.04], [9.135, 6.256, 6.262], [6.638, 4.866, 2.605], [8.934, 9.679, 10.405], [2.295, 8.47, 7.7], [3.403, 0.676, 3.653], [4.723, 1.966, 5.627], [1.96, 3.913, 0.837], [0.736, 6.39, 7.952], [6.605, 0.337, 10.427], [9.608, 8.246, 7.752], [9.399, 10.146, 5.696], [2.337, 7.22, 10.012], [0.041, 2.702, 2.031], [2.811, 0.342, 8.432], [3.331, 6.091, 7.885], [5.402, 1.884, 8.575], [8.422, 7.628, 3.852], [9.053, 1.726, 10.071], [8.208, 2.696, 2.945], [3.659, 8.734, 4.187], [9.302, 0.139, 8.071]], "Sc": [[4.696, 0.347, 9.709], [9.941, 9.392, 3.857], [5.79, 3.086, 6.804], [7.008, 7.043, 2.256], [9.243, 1.676, 6.511], [5.01, 4.823, 4.022], [7.262, 2.163, 9.359], [5.791, 5.078, 10.391]], "Si": [[8.67, 5.197, 10.319], [1.953, 1.207, 9.487], [9.786, 6.623, 7.716], [9.652, 1.957, 3.029], [3.619, 7.781, 0.276], [3.156, 9.771, 7.387], [3.66, 7.445, 3.255], [2.693, 10.029, 4.353], [1.219, 5.727, 3.99], [8.884, 9.499, 7.087], [3.623, 2.086, 4.467], [0.492, 4.135, 1.426], [9.234, 6.457, 4.654], [9.657, 0.32, 9.712], [0.8, 3.044, 5.481], [2.144, 7.019, 8.421], [7.633, 4.046, 3.611], [2.982, 3.111, 10.554], [4.828, 5.827, 7.379], [6.109, 8.649, 7.843], [7.303, 9.49, 0.002]]}}, "structure_relaxed_by_dft": {"cubic_cell_side_angstrom": 10.63, "positions_angstrom": {"O": [[2.845, 10.294, 5.956], [1.207, 9.703, 3.945], [5.655, 4.818, 8.351], [2.135, 2.276, 5.233], [7.685, 2.444, 7.334], [10.005, 4.713, 0.411], [3.009, 1.388, 0.117], [9.005, 5.889, 8.892], [0.741, 5.258, 2.55], [4.846, 9.673, 7.775], [4.825, 6.722, 0.17], [8.906, 5.034, 4.007], [0.184, 6.937, 4.393], [0.636, 0.315, 9.739], [7.286, 9.209, 6.902], [3.043, 7.771, 1.781], [1.009, 4.6, 5.102], [4.048, 9.262, 10.421], [0.121, 2.768, 6.924], [6.75, 8.566, 9.337], [10.167, 2.321, 4.597], [7.745, 6.242, 0.566], [5.564, 7.231, 7.279], [2.027, 2.769, 9.13], [7.01, 8.81, 1.397], [9.507, 0.402, 2.88], [3.884, 3.349, 3.532], [4.725, 4.976, 6.018], [2.766, 6.272, 3.959], [7.557, 4.014, 10.113], [6.711, 3.775, 4.905], [5.144, 6.819, 3.228], [4.394, 3.671, 0.011], [9.145, 6.285, 6.283], [6.657, 4.899, 2.648], [8.954, 9.666, 10.417], [2.434, 8.413, 7.639], [3.374, 0.713, 3.653], [4.692, 1.957, 5.667], [1.933, 3.933, 0.78], [0.75, 6.405, 7.932], [6.64, 0.309, 10.359], [9.637, 8.277, 7.779], [9.387, 10.143, 5.704], [2.309, 7.267, 9.994], [0.072, 2.709, 2.054], [2.852, 0.322, 8.422], [3.306, 5.976, 7.954], [5.419, 1.913, 8.611], [8.446, 7.639, 3.871], [9.089, 1.725, 10.106], [8.221, 2.724, 2.933], [3.687, 8.769, 4.123], [9.189, 0.153, 8.074]], "Sc": [[4.721, 0.383, 9.729], [9.943, 9.426, 3.865], [5.767, 3.056, 6.83], [6.997, 7.065, 2.255], [9.222, 1.676, 6.5], [5.023, 4.821, 4.04], [7.299, 2.168, 9.34], [5.743, 5.059, 10.373]], "Si": [[8.641, 5.212, 10.336], [1.95, 1.172, 9.448], [9.799, 6.655, 7.734], [9.655, 1.978, 3.036], [3.611, 7.791, 0.246], [3.24, 9.763, 7.381], [3.664, 7.456, 3.221], [2.717, 10.042, 4.354], [1.237, 5.741, 3.988], [8.865, 9.489, 7.089], [3.595, 2.098, 4.505], [0.486, 4.141, 1.423], [9.25, 6.465, 4.669], [9.641, 0.317, 9.704], [0.787, 3.049, 5.491], [2.17, 7.01, 8.413], [7.638, 4.06, 3.628], [2.94, 3.092, 10.511], [4.803, 5.79, 7.392], [6.114, 8.619, 7.857], [7.32, 9.467, 10.612]]}}, "run_times": ["a learned potential's quench at 7 K/ps in LAMMPS, 4 melts to a run, 4 runs (399 atoms): 3,112 to 3,226 s each on 4 vCPUs (AMD EPYC).", "a learned potential's quench of 6 small cells in LAMMPS (83 atoms): 220 s on 4 vCPUs (AMD EPYC).", "r²SCAN relaxation, 6 runs (78 to 83 atoms): 28 to 65 s each on 16 vCPUs (AMD EPYC, Intel Xeon).", "r²SCAN single point, 6 runs (78 to 83 atoms): 6 to 11 s each on 16 vCPUs (AMD EPYC).", "HSE06 single point, 6 runs (78 to 83 atoms): 12 to 20 s each on 16 vCPUs (AMD EPYC)."]}